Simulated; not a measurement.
{"property": "nucleation of a metal on a surface: a small cluster, flat against heaped", "metal": "Sb", "atoms": 3, "substrate": "hydroxylated α-Al₂O₃(0001), with 15.3 bridging OH per nm²", "series": ["Sb clusters on hydroxylated α-Al₂O₃(0001), with 15.3 bridging OH per nm², by the number of atoms", "Clusters of 3 atoms on hydroxylated α-Al₂O₃(0001), with 15.3 bridging OH per nm², by the metal", "Clusters of 3 Sb atoms, by the substrate"], "slab": "The slab was cut from the bulk crystal, with 4 Al–O₃–Al layers, of which the lowest is held. Each outer Al was replaced by three H. Its back is bare and relaxed. Its cell has 154 atoms.", "method": "Plane-wave PAW DFT, with a dipole correction, a 2×2 k-mesh and 0.03 eV of Gaussian smearing, from which the energies are extrapolated to none. r²SCAN+rVV10 (cutoff 570 eV) chose the structures. PBEsol (510 eV) and rev-vdW-DF2 (510 eV) relaxed those again wherever they give a value, with no wider search. All are on r²SCAN+rVV10's lattice. In the DFT code each final energy had a search for lower electronic states with collinear spins, which doesn't try every magnetic order. There is no spin–orbit, zero-point or thermal term, and no vibrations were calculated. The free atom is in each method's lowest state, which needn't be the real atom's.", "search": "The learned potentials PET-MAD-S v1.6.0 and PET-OMat-S v1.0.0 (with D3) and a third one relaxed 370 random, grown and altered starts, and any that split or came within 4.3 Å of its periodic image was dropped. r²SCAN+rVV10 at 450 eV on a 1×1 k-mesh shifted off Γ began to relax 18 of their low structures, and went on with 8, of which 4 had the full settings. A potential also chose some of the relaxations' steps, but every structure here ends on DFT's own forces (at most 0.06 eV/Å, or 0.08 in the other relaxed methods).", "definitions": "A cluster is heaped if an atom sits on top of others, or stands over 1.2 Å above one and clearly further from the slab, so an upright one counts. Any other is called flat, and can be tilted, puckered or even three-dimensional. Either may be a saddle. One under which a bond of the slab has parted counts apart, as reacted. Reactions, alloying and defects weren't searched for. But for their difference, the energies are of the lower of flat and heaped, and a positive binding is a gain.", "known_errors": "This method missed our own marks against measurements. In r²SCAN+rVV10, dimers' binding on metals had a median error of 47% (0.09 eV; always guessing the measured median gives 34%), too strong in 6 of 14, with the right sign in 10 of 11 changes over 0.1 eV. Lone atoms' binding, nearly all on metals, had a median error of 26% (0.53 eV; always guessing the measured median gives 15%), too strong in 21 of 26, with the right sign in 48 of 62 changes over 0.1 eV. Whether the flat cluster of six is the lower gave the observed wetting in 50 of 59 pairs, and wrongly said 'wets' in 9 and 'does not wet' in 0, while guessing that metals alone are wetted gets 50. No nitride, silica or passivated face was among these. A search of twice the effort from another seed, on 25 random pairs of this sort, ended over 0.1 eV lower for 8 of 129 structures and as much higher for 1 (by at most 1.2 eV, or 11% of that one's binding against free atoms). It found 6 forms that the first hadn't, and missed 3. With a denser mesh (and a metal one layer thicker) or a wider sheet, the binding per atom of 12 clusters of four against free atoms moved by at most 0.09 eV (2%). Heaped less flat moved by at most 0.11 eV (10% of its mean size), but for one case whose new search missed the lowest heap, by 2.0 eV.", "note": "Its flat form's atoms differ in height by 1.1 Å, so that form isn't a level layer.", "energies_eV": {"heaped less flat, for the whole cluster (positive if flat is lower)": {"r²SCAN+rVV10": 0.52, "PBEsol": 0.54, "rev-vdW-DF2": 0.49}, "binding per atom, against lone adatoms": {"r²SCAN+rVV10": 1.6, "PBEsol": 1.69, "rev-vdW-DF2": 1.59}, "binding of the last atom, against a lone adatom": {"r²SCAN+rVV10": 2.3, "PBEsol": 2.35, "rev-vdW-DF2": 2.12}, "binding per atom, against free atoms": {"r²SCAN+rVV10": 2.06, "PBEsol": 2.29, "rev-vdW-DF2": 2.2}}, "agreement_on_the_sign": {"heaped less flat, for the whole cluster (positive if flat is lower)": "all 3 methods agree", "binding per atom, against lone adatoms": "all 3 methods agree"}, "structures_in_r²SCAN+rVV10": {"surface_cell_ang": [[12.58, 0.0], [-6.29, 10.89]], "flat": {"shape": "planar", "raised_atoms": 0, "distances_between_neighbours_ang": [2.75, 2.75, 2.79], "each_atom's_nearest_in_the_slab_ang": ["H 2.77", "H 2.71, H 2.96", "O 2.33"], "heights_over_the_clean_slab's_highest_atom_but_H_ang": [3.47, 3.46, 2.37], "largest_move_of_a_slab_atom_but_H_ang": 0.11, "bader_charge_e": 0.01, "atoms'_Hirshfeld_moments_muB": [0.5, 0.4, -0.1], "moment_of_the_cell_muB": 1.0, "highest_filled_and_lowest_empty_level_on_the_mesh_from_the_vacuum_eV": [-4.39, -3.21], "binding_within_the_cluster_lifted_off_and_frozen_eV": 5.14, "binding_of_that_frozen_cluster_to_the_slab_eV": 1.04, "distance_to_its_periodic_image_ang": 9.9, "atoms_from_its_middle_ang": ["Sb 1.12 1.08 0.37", "Sb -1.54 0.26 0.36", "Sb 0.41 -1.34 -0.73"], "nearest_slab_atoms_ang": ["O 0.40 -0.92 -3.03", "H 1.14 -0.27 -3.11", "H -1.17 0.95 -2.24", "H 1.52 1.88 -2.25", "H -2.15 -1.01 -2.25", "H 2.52 -2.82 -2.27", "H 0.01 -3.90 -2.30", "O -0.38 -3.57 -3.11"]}, "heaped": {"shape": "planar", "raised_atoms": 1, "distances_between_neighbours_ang": [2.71, 2.72, 2.88], "each_atom's_nearest_in_the_slab_ang": ["H 2.97, H 3.11, H 3.36", "H 4.79", "H 2.92, H 3.15"], "heights_over_the_clean_slab's_highest_atom_but_H_ang": [3.22, 5.55, 3.29], "largest_move_of_a_slab_atom_but_H_ang": 0.02, "bader_charge_e": 0.05, "atoms'_Hirshfeld_moments_muB": [0.6, -0.3, 0.6], "moment_of_the_cell_muB": 1.0, "highest_filled_and_lowest_empty_level_on_the_mesh_from_the_vacuum_eV": [-4.64, -3.71], "binding_within_the_cluster_lifted_off_and_frozen_eV": 5.18, "binding_of_that_frozen_cluster_to_the_slab_eV": 0.46, "distance_to_its_periodic_image_ang": 10.1, "atoms_from_its_middle_ang": ["Sb -1.19 0.77 -0.80", "Sb -0.04 0.00 1.53", "Sb 1.23 -0.78 -0.73"], "nearest_slab_atoms_ang": ["H -0.36 -0.80 -3.18", "H 0.75 1.12 -3.20", "H -1.70 1.56 -4.03", "O 2.04 -0.62 -4.03"]}}, "lone_adatom": {"binding_against_the_free_atom_eV": {"r²SCAN+rVV10": 0.45, "PBEsol": 0.59, "rev-vdW-DF2": 0.61}, "in_r²SCAN+rVV10": {"each_atom's_nearest_in_the_slab_ang": ["O 2.19"], "heights_over_the_clean_slab's_highest_atom_but_H_ang": [2.21], "largest_move_of_a_slab_atom_but_H_ang": 0.11, "bader_charge_e": 0.0, "atoms'_Hirshfeld_moments_muB": [0.9], "moment_of_the_cell_muB": 1.0, "highest_filled_and_lowest_empty_level_on_the_mesh_from_the_vacuum_eV": [-3.94, -3.02]}}, "free_atom's_unpaired_electrons": {"r²SCAN+rVV10": 3.0, "PBEsol": 3.0, "rev-vdW-DF2": 3.0, "HSE06+D3(BJ)": 3.0}, "clean_slab_in_r²SCAN+rVV10": {"band_edges_from_the_vacuum_on_a_3x3_mesh_through_Gamma_eV": [-5.57, -0.57]}, "other_runs": "Those of the lone adatom, the clean slab and the other references are in this pair's record of two atoms, and each smaller cluster's in its own.", "run_times": ["relaxations with a learned potential, and not DFT, 4 runs (157 atoms): 1 to 18 s each on one shared H100.", "search for a cluster's structures on the learned potential PET-MAD-S v1.6.0 (157 atoms): 747 s on 8 vCPUs (Intel Xeon).", "search for a cluster's structures on the learned potential PET-OMat-S v1.0.0 (157 atoms): 1,847 s on 8 vCPUs (AMD EPYC).", "r²SCAN+rVV10 points of a first look at a cluster, in the DFT code, 8 runs (157 atoms): 103 to 685 s each on 8 vCPUs (AMD EPYC, AMD EPYC 9755, Intel Xeon).", "r²SCAN+rVV10 points of a first look at a cluster (first steps chosen on PET-MAD-S v1.6.0, corrected to them), in the DFT code, 7 runs (157 atoms): 138 to 1,456 s each on 8 vCPUs (AMD EPYC, AMD EPYC 9755, Intel Xeon).", "r²SCAN+rVV10 points of a first look at a cluster (first steps chosen on PET-OMat-S v1.0.0, corrected to them), in the DFT code, 3 runs (157 atoms): 128 to 193 s each on 8 vCPUs (AMD EPYC 9755, Intel Xeon).", "r²SCAN+rVV10 points that relax a cluster, in the DFT code, 6 runs (157 atoms): 114 to 515 s each on 8 vCPUs (AMD EPYC, Intel Xeon).", "r²SCAN+rVV10 points that relax a cluster (first steps chosen on PET-MAD-S v1.6.0, corrected to them), in the DFT code (157 atoms): 259 s on 8 vCPUs (Intel Xeon).", "r²SCAN+rVV10 points that relax a cluster (first steps chosen on PET-OMat-S v1.0.0, corrected to them), in the DFT code (157 atoms): 298 s on 8 vCPUs (Intel Xeon).", "r²SCAN+rVV10 points that relax a cluster, with the search for lower states, in the DFT code, 3 runs (157 atoms): 763 to 1,267 s each on 16 vCPUs (AMD EPYC, Intel Xeon).", "r²SCAN+rVV10 points that relax a cluster, with the search for lower states (first steps chosen on PET-MAD-S v1.6.0, corrected to them), in the DFT code (157 atoms): 627 s on 16 vCPUs (AMD EPYC).", "PBEsol points that relax a cluster, with the search for lower states, in the DFT code, 2 runs (157 atoms): 246 to 638 s each on 16 vCPUs (AMD EPYC, Intel Xeon).", "rev-vdW-DF2 points that relax a cluster, with the search for lower states, in the DFT code, 2 runs (157 atoms): 501 to 549 s each on 16 vCPUs (Intel Xeon).", "r²SCAN+rVV10 single points of a cluster lifted off its slab, with the search for lower states, in the DFT code, 2 runs (3 atoms): 53 to 88 s each on 8 vCPUs (AMD EPYC, Intel Xeon)."]}